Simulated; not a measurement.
{"material": "Fm-3m HfO₂(111) on Cmce LaOS(110)", "family": "junctions of semiconductors and insulators", "design": {"substrate": "LaOS", "film": "HfO2 Fm-3m", "fit": 1}, "method": "One abrupt interface between two stoichiometric slabs in vacuum, at 0 K, with the film strained to the substrate. Indices are on the axes of each space group's standard setting. Each crystal was relaxed beforehand in r²SCAN+rVV10 in VASP. The learned potential PET-MAD ranked its faces and endings, and with D3 chose the arrangement, and but for magnetic metals and some other magnets set the film's thinning and inner displacements and each slab's far face, which DFT holds as they are. r²SCAN+rVV10 in our DFT code (PAW, 480 eV, dipole correction) relaxed up to 6 Å on each side of the interface, and the same atoms of each slab alone, for up to three pairs of endings. The values are those of the pair with the highest work of separation less the cost of its two cuts, which is the potential's less what the bare slabs gain in DFT. Band edges are those of the unstrained bulk crystals in HSE06, plus any spin–orbit shift from r²SCAN in VASP, lined up by the atoms' potentials in each slab's middle, and followed to the interface along any field there.", "check_against_measurements": {"summary": "The valence offsets were compared with published measurements on 103 pairs, whatever face was measured, and the conduction offsets on 40, many of them derived from measured gaps. They were 0.91 and 0.93 eV off (root mean square). Half of the valence offsets were within 0.38 eV, but 19 missed by over 1 eV, and the worst by 3.9 eV. Sorted afterwards, those with a face that is said to be made neutral by a partly filled plane, or with a warning of a field, did no better than predicting no change, and those with a gap of over 6 eV were about 1.2 eV off. The work and the dipole are unchecked. About a fifth of the library was added after this comparison: most of its magnets, ordered alloys and semimetals, every crystal of over 24 atoms, and those with Pr, Nd or a noble gas.", "properties": {"valence offset": {"bar": "missed, with a mean error in a change of 0.92 eV, against a bar of 0.35 and 1.76 for predicting no change", "least_change_taken_as_resolved": "0.95 eV"}, "conduction offset": {"bar": "missed, with a mean error in a change of 0.70 eV, against a bar of 0.35 and 1.42 for predicting no change", "least_change_taken_as_resolved": "0.95 eV"}}}, "known_limit": "Our DFT code often warns that a k-mesh, which is shifted off Γ, lacks the crystal's symmetry. For 107 bulk crystals with that warning, the HSE06 gaps were within 0.1 eV of VASP's. Its effect on the slabs is untested.", "warnings": ["Nothing tests how far the two crystals would react in time, or whether this interface could be grown. Other faces, endings or oxygen contents can give very different values."], "substrate": {"formula": "LaOS", "space_group": "Cmce", "lattice_lengths_A": [13.189, 5.927, 5.923], "face": "(110)", "cells_in_the_ending": 1, "outer_planes_before_relaxing": "LaS, O₂ at 0.9 Å, LaS at 1.6 Å, LaS at 2.8 Å", "on_the_relaxed_bare_face": "each element's outermost atom lies at a depth of 0.0 Å for S, 0.3 Å for La and 1.0 Å for O", "hse06_gap_eV": 2.51, "r2scan_rvv10_gap_without_spin_orbit_coupling_eV": 1.82, "spin_orbit_coupling_included": true, "bare_ionisation_energy_eV": 3.76, "bare_electron_affinity_eV": 1.25}, "film": {"formula": "HfO2", "space_group": "Fm-3m", "lattice_lengths_A": [5.038, 5.038, 5.038], "face": "(111)", "cells_in_the_ending": 1, "outer_planes_before_relaxing": "O, Hf at 0.7 Å, O at 1.5 Å, O at 2.9 Å", "on_the_relaxed_bare_face": "each element's outermost atom lies at a depth of 0.0 Å for O and 0.8 Å for Hf", "note": "The lattice lengths are the unstrained crystal's, and the bare levels the strained film's.", "hse06_gap_eV": 5.43, "r2scan_rvv10_gap_without_spin_orbit_coupling_eV": 4.29, "spin_orbit_coupling_included": true, "bare_ionisation_energy_eV": 7.96, "bare_electron_affinity_eV": 2.53}, "fit": "4 cells of HfO₂(111) on 1 of LaOS(110), with [1-21] along [001], in 42.8 Å² and 126 atoms; the film is strained by +1.5% and −4.0% in the plane and +1.8% along its normal", "values": {"valence_offset_eV": -3.04, "conduction_offset_eV": -0.12, "work_of_separation_J_per_m2": 0.8, "shortest_distance_across_A": 2.47, "interface_dipole_eV": 1.16, "alignment": "between types I and II, as the two conduction edges are nearly level"}, "standard_errors": {}, "definitions": {"valence_offset_eV": "The film's valence edge less the substrate's.", "conduction_offset_eV": "The film's conduction edge less the substrate's.", "work_of_separation_J_per_m2": "The energy to part the interface into two relaxed slabs, with the film still strained.", "shortest_distance_across_A": "The shortest distance between an atom of the substrate and one of the film.", "interface_dipole_eV": "How far joining raises the film's levels against the substrate's, from where a common vacuum level puts them."}, "search": ["the learned potential PET-MAD, with D3's dispersion, relaxed 32 placings, and has a work of separation of 0.93 J/m² for this one", "LaOS ends, before relaxing and in one cell of its face, in LaS, O₂ at 0.9 Å, LaS at 1.6 Å, LaS at 2.8 Å", "HfO₂ ends, before relaxing and in one cell of its face, in O, Hf at 0.7 Å, O at 1.5 Å, O at 2.9 Å"], "other_endings": [], "bonding": "shortest distance across 2.47 Å (O–La, the film's atom first); contacts within 1.17 times their covalent radii and 0.7 Å of both atoms' shortest: O–La 2.3 per nm² at 2.47 Å, Hf–S 2.3 per nm² at 2.59 Å", "structure": {"cell_A": [[5.923, 0.0, 0.0], [0.0, 7.23, 0.0], [0.0, 0.0, 53.76]], "symbols": "La S O O S La La S O O S La La S O O S La La S O O S La La S O O S La La S O O S La La S O O S La O Hf O O Hf O O Hf O O Hf O O Hf O O Hf O O Hf O O Hf O O Hf O O Hf O O Hf O O Hf O O Hf O O Hf O O Hf O O Hf O O Hf O O Hf O O Hf O O Hf O O Hf O O Hf O O Hf O O Hf O O Hf O O Hf O O Hf O O Hf O", "substrate_atoms": 42, "positions_from_the_learned_potential_A": [[0.01, 5.3, 7.47], [3.83, 0.26, 7.13], [4.55, 3.82, 8.12], [1.36, 3.75, 8.19], [2.32, 7.08, 8.55], [5.88, 2.02, 8.89], [2.95, 4.14, 9.8], [5.21, 6.43, 10.06], [4.44, 2.46, 10.68], [1.47, 2.42, 10.75], [0.78, 5.77, 11.39], [2.95, 0.78, 11.58], [0.0, 2.92, 12.54], [3.7, 5.16, 12.73], [4.44, 1.26, 13.38], [1.48, 1.23, 13.43], [2.22, 4.56, 14.08], [0.0, 6.79, 14.27], [2.96, 1.71, 15.24], [5.18, 3.95, 15.43], [4.44, 0.04, 16.08], [1.48, 0.02, 16.14], [0.74, 3.34, 16.78], [2.96, 5.58, 16.98], [0.0, 0.49, 17.94], [3.7, 2.73, 18.14], [4.44, 6.06, 18.78], [1.48, 6.03, 18.84], [2.22, 2.13, 19.49], [0.0, 4.37, 19.68], [2.96, 6.49, 20.67], [5.17, 1.49, 20.87], [4.45, 4.87, 21.43], [1.48, 4.83, 21.5], [0.77, 0.83, 22.17], [2.95, 3.15, 22.44], [5.92, 5.24, 23.33], [3.61, 0.21, 23.77], [4.54, 3.58, 24.01], [1.37, 3.49, 24.03], [2.12, 6.66, 25.03], [5.92, 2.02, 24.83], [0.58, 6.67, 46.63], [2.51, 6.67, 45.8], [1.57, 1.25, 45.05], [2.47, 6.67, 43.65], [1.5, 1.25, 42.88], [0.52, 6.67, 42.13], [1.42, 1.25, 40.67], [0.45, 6.67, 39.91], [2.45, 6.67, 39.16], [0.43, 6.67, 37.71], [2.43, 6.67, 36.95], [1.46, 1.25, 36.2], [2.41, 6.67, 34.75], [1.44, 1.25, 33.99], [0.47, 6.67, 33.24], [1.28, 1.31, 31.72], [0.41, 6.67, 30.96], [2.43, 6.69, 30.51], [0.59, 6.78, 28.74], [2.36, 6.54, 27.64], [0.96, 1.64, 26.98], [0.58, 3.06, 46.63], [2.51, 3.05, 45.8], [1.57, 4.86, 45.05], [2.47, 3.05, 43.65], [1.5, 4.86, 42.88], [0.52, 3.05, 42.13], [1.42, 4.86, 40.67], [0.45, 3.06, 39.91], [2.45, 3.06, 39.16], [0.43, 3.06, 37.71], [2.43, 3.06, 36.95], [1.46, 4.86, 36.2], [2.41, 3.06, 34.75], [1.44, 4.86, 33.99], [0.47, 3.06, 33.24], [1.31, 4.8, 31.69], [0.4, 3.06, 31.04], [2.52, 2.99, 30.18], [0.31, 3.04, 28.97], [2.24, 3.02, 28.06], [1.13, 4.71, 27.09], [3.55, 1.25, 46.63], [5.47, 1.24, 45.8], [4.54, 3.05, 45.05], [5.43, 1.25, 43.65], [4.46, 3.05, 42.88], [3.48, 1.25, 42.13], [4.38, 3.06, 40.67], [3.41, 1.25, 39.91], [5.41, 1.25, 39.16], [3.39, 1.25, 37.71], [5.39, 1.25, 36.95], [4.42, 3.06, 36.2], [5.37, 1.25, 34.75], [4.4, 3.06, 33.99], [3.43, 1.25, 33.24], [4.39, 3.08, 31.77], [3.32, 1.2, 31.11], [5.17, 1.14, 30.19], [3.08, 1.1, 28.48], [5.21, 1.2, 28.14], [4.28, 3.06, 27.27], [3.55, 4.86, 46.63], [5.47, 4.86, 45.8], [4.54, 6.67, 45.05], [5.43, 4.86, 43.65], [4.46, 6.67, 42.88], [3.48, 4.86, 42.13], [4.38, 6.67, 40.67], [3.41, 4.86, 39.91], [5.41, 4.86, 39.16], [3.39, 4.86, 37.71], [5.39, 4.86, 36.95], [4.42, 6.67, 36.2], [5.37, 4.86, 34.75], [4.4, 6.67, 33.99], [3.43, 4.86, 33.24], [4.41, 6.64, 31.85], [3.36, 4.91, 31.04], [5.24, 5.0, 30.11], [3.11, 4.94, 28.67], [5.26, 4.82, 28.04], [4.48, 6.61, 27.2]], "relaxed_positions_A": [[0.01, 5.3, 7.47], [3.83, 0.26, 7.13], [4.55, 3.82, 8.12], [1.36, 3.75, 8.19], [2.32, 7.08, 8.55], [5.88, 2.02, 8.89], [2.95, 4.14, 9.8], [5.21, 6.43, 10.06], [4.44, 2.46, 10.68], [1.47, 2.42, 10.75], [0.78, 5.77, 11.39], [2.95, 0.78, 11.58], [0.0, 2.92, 12.54], [3.7, 5.16, 12.73], [4.44, 1.26, 13.38], [1.48, 1.23, 13.43], [2.22, 4.56, 14.08], [0.0, 6.79, 14.27], [2.96, 1.71, 15.24], [5.18, 3.95, 15.43], [4.44, 0.04, 16.08], [1.48, 0.02, 16.14], [0.74, 3.34, 16.78], [2.96, 5.58, 16.98], [0.0, 0.49, 17.94], [3.7, 2.73, 18.14], [4.44, 6.06, 18.78], [1.48, 6.03, 18.84], [2.22, 2.13, 19.49], [0.0, 4.37, 19.68], [2.96, 6.5, 20.64], [5.16, 1.48, 20.92], [4.44, 4.87, 21.46], [1.47, 4.83, 21.51], [0.79, 0.83, 22.2], [2.95, 3.16, 22.43], [5.92, 5.24, 23.31], [3.59, 0.2, 23.85], [4.55, 3.57, 24.05], [1.38, 3.48, 24.06], [2.13, 6.58, 25.1], [5.93, 2.02, 24.83], [0.58, 6.69, 46.67], [2.51, 6.69, 45.84], [1.57, 1.27, 45.09], [2.47, 6.69, 43.69], [1.5, 1.27, 42.92], [0.52, 6.69, 42.17], [1.42, 1.27, 40.71], [0.45, 6.69, 39.95], [2.44, 6.69, 39.2], [0.43, 6.69, 37.75], [2.42, 6.69, 36.99], [1.46, 1.27, 36.24], [2.4, 6.69, 34.78], [1.44, 1.27, 34.03], [0.47, 6.69, 33.28], [1.27, 1.33, 31.77], [0.4, 6.69, 30.99], [2.42, 6.7, 30.57], [0.57, 6.79, 28.81], [2.34, 6.59, 27.68], [0.99, 1.63, 27.06], [0.58, 3.08, 46.67], [2.51, 3.07, 45.84], [1.57, 4.88, 45.09], [2.47, 3.08, 43.69], [1.5, 4.88, 42.92], [0.52, 3.08, 42.17], [1.42, 4.89, 40.71], [0.45, 3.08, 39.95], [2.44, 3.08, 39.2], [0.43, 3.08, 37.75], [2.42, 3.08, 36.99], [1.46, 4.89, 36.24], [2.4, 3.08, 34.78], [1.44, 4.89, 34.03], [0.47, 3.08, 33.28], [1.3, 4.82, 31.75], [0.38, 3.08, 31.08], [2.5, 3.04, 30.24], [0.31, 3.06, 29.02], [2.23, 3.06, 28.1], [1.12, 4.74, 27.16], [3.54, 1.27, 46.67], [5.47, 1.27, 45.84], [4.53, 3.08, 45.09], [5.43, 1.27, 43.69], [4.46, 3.08, 42.92], [3.48, 1.27, 42.17], [4.38, 3.08, 40.71], [3.41, 1.27, 39.95], [5.41, 1.27, 39.2], [3.39, 1.27, 37.75], [5.38, 1.27, 36.99], [4.42, 3.08, 36.24], [5.36, 1.27, 34.78], [4.4, 3.08, 34.03], [3.43, 1.27, 33.28], [4.38, 3.1, 31.83], [3.31, 1.23, 31.11], [5.18, 1.17, 30.24], [3.07, 1.13, 28.62], [5.21, 1.23, 28.19], [4.27, 3.08, 27.35], [3.54, 4.89, 46.67], [5.47, 4.88, 45.84], [4.53, 6.69, 45.09], [5.43, 4.88, 43.69], [4.46, 6.69, 42.92], [3.48, 4.88, 42.17], [4.38, 6.69, 40.71], [3.41, 4.89, 39.95], [5.41, 4.89, 39.2], [3.39, 4.89, 37.75], [5.38, 4.89, 36.99], [4.42, 6.69, 36.24], [5.36, 4.89, 34.78], [4.4, 6.69, 34.03], [3.43, 4.89, 33.28], [4.41, 6.67, 31.9], [3.34, 4.92, 31.06], [5.23, 5.01, 30.17], [3.1, 4.98, 28.74], [5.24, 4.85, 28.09], [4.45, 6.65, 27.27]], "largest_force_eV_per_A": 0.059}, "run_times": ["structure search with the learned potential PET-MAD and D3 (126 atoms): 226 s on 16 vCPUs (Intel Xeon).", "r²SCAN+rVV10 potentials and edges of a bulk crystal in our DFT code, 2 runs (3 to 12 atoms): 7 to 8 s each on 16 vCPUs (AMD EPYC, Intel Xeon).", "HSE06 band edges of a bulk crystal in our DFT code, 2 runs (3 to 12 atoms): 8 to 12 s each on 16 vCPUs (AMD EPYC, Intel Xeon).", "r²SCAN+rVV10 relaxation of a slab in our DFT code, 3 runs (42 to 126 atoms): 41 to 613 s each on 16 vCPUs (AMD EPYC, Intel Xeon).", "r²SCAN+rVV10 single point of a slab in our DFT code, 3 runs (42 to 126 atoms): 31 to 324 s each on 16 vCPUs (AMD EPYC, Intel Xeon)."]}